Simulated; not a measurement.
{"formula": "LaInPO", "space_group": "R-3m", "property": "lattice thermal conductivity", "of": {"temperature_K": 600}, "method": {"name": "the phonons' Boltzmann equation with three-phonon, four-phonon and isotope scattering, and wave-like tunnelling between branches, on forces from r²SCAN", "program": "The DFT code, phono3py 4.13 and FourPhonon 1.3, with our own scripts for the force constants", "known_error": "In our test of r²SCAN near 300 K on 44 crystals that are bonded in three dimensions, it lay typically 13% above single crystals' measured values and 50% above polycrystals', and one in ten was off by a factor of 2."}, "notes": ["The crystal is taken as perfectly ordered, and any mixing of its elements on one kind of site, as in a solid solution, would usually lower the conductivity, and greatly if their masses differ widely.", "The conductivity is a mean over directions, for the perfect lattice as it is at 0 K, whether or not that survives to this temperature.", "The force constants were fitted to the forces in 108 randomly displaced supercells, with Born charges found by perturbation theory with r²SCAN.", "The strongest bonds set the cubic forces' share, which says little of a loosely held atom.", "The carriers' medians are weighted by the heat that each mode carries, and that of the free path needn't be the product of the other two. These medians follow whichever modes still carry the heat, so more scattering can raise them.", "Branches are counted from the lowest at each wavevector.", "The phonons' mesh has 1,521 wavevectors, and a listed mode's share of the heat is that of all its equivalent wavevectors together. The modes nearest Γ also stand for the longer waves that the mesh misses, so their shares, and those of the lowest frequencies, depend on the mesh.", "Tunnelling between branches is in the conductivity, and is left out of the shares of the heat and of the medians.", "Wavevectors q are in the reciprocal axes of the conventional cell.", "The remaining notes are on the crystal's structure and ground state.", "The gap in r²SCAN is typically 20 to 30% too narrow, by our tests."], "caution": "Some of these results are doubtful; see the notes after them.", "values": {"conductivity_W_per_m_K": 4.2, "conductivity_by_axis_W_per_m_K": {"a": 4.7, "b": 4.7, "c": 3.2}, "isotopically_pure_conductivity_W_per_m_K": 4.2, "conductivity_in_100_nm_grains_W_per_m_K": 2.7, "conductivity_by_axis_within_one_100_nm_grain_W_per_m_K": {"a": 3.1, "b": 3.1, "c": 1.7}, "frequency_below_which_heat_is_carried_in_100_nm_grains_cm-1": {"50%": 65, "90%": 124}, "percent_of_heat_by_the_lowest_three_branches_in_100_nm_grains": 58, "lattice_thermal_diffusivity_mm2_per_s": 2.3, "isochoric_heat_capacity_MJ_per_m3_K": 1.83, "heat_carriers": {"median_free_path_nm": 47, "median_speed_km_per_s": 2.5, "median_lifetime_ps": 17, "percent_of_heat_capacity_that_carries_half_the_heat": 0.71}, "frequency_below_which_heat_is_carried_cm-1": {"50%": 43, "90%": 110}, "percent_of_heat_by_frequency_cm-1": {"0 to 20": 10, "20 to 40": 34, "40 to 60": 19, "60 to 80": 14, "80 to 100": 10, "100 to 120": 6, "120 to 140": 4, "over 140": 4}, "percent_of_heat_by_branch": {"1": 30, "2": 22, "3": 21, "4": 4, "5": 5, "6": 3, "7 to 24": 15}, "modes_that_carry_the_most_heat": [{"branch": 3, "at": "q = (1/13, 0, 1/3)", "equivalent_wavevectors": 6, "frequency_cm-1": 37, "speed_km_per_s": 4.7, "lifetime_ps": 36, "percent_of_heat": 3.5}, {"branch": 3, "at": "q = (1/13, 0, 0)", "equivalent_wavevectors": 6, "frequency_cm-1": 37, "speed_km_per_s": 5.0, "lifetime_ps": 25, "percent_of_heat": 3.2}, {"branch": 1, "at": "q = (1/13, 0, 0)", "equivalent_wavevectors": 6, "frequency_cm-1": 20, "speed_km_per_s": 2.8, "lifetime_ps": 73, "percent_of_heat": 3.0}, {"branch": 2, "at": "q = (0, 1/13, 1/3)", "equivalent_wavevectors": 6, "frequency_cm-1": 21, "speed_km_per_s": 2.5, "lifetime_ps": 98, "percent_of_heat": 2.8}, {"branch": 3, "at": "q = (0, 0, 1/3)", "equivalent_wavevectors": 2, "frequency_cm-1": 15, "speed_km_per_s": 5.0, "lifetime_ps": 170, "percent_of_heat": 2.4}, {"branch": 1, "at": "q = (0, 1/13, 2/3)", "equivalent_wavevectors": 6, "frequency_cm-1": 23, "speed_km_per_s": 2.4, "lifetime_ps": 120, "percent_of_heat": 2.3}, {"branch": 1, "at": "q = (0, 1/13, 1/3)", "equivalent_wavevectors": 6, "frequency_cm-1": 20, "speed_km_per_s": 2.6, "lifetime_ps": 74, "percent_of_heat": 2.2}, {"branch": 3, "at": "q = (1/13, 0, 2/3)", "equivalent_wavevectors": 6, "frequency_cm-1": 43, "speed_km_per_s": 4.2, "lifetime_ps": 35, "percent_of_heat": 2.1}], "heat_capacity_weighted_anharmonic_linewidth_percent_of_frequency": 3.7, "cubic_forces_at_classical_thermal_displacements_percent_of_harmonic": 25, "four_phonon_percent_of_heat_carrying_phonons_scattering": 8, "tunnelling_percent_of_conductivity": 5}, "structure": {"cell": {"a": 4.064, "c": 36.991}, "sites": [["La", "6c", 0, 0, 0.2077], ["In", "6c", 0, 0, 0.0377], ["P", "6c", 0, 0, 0.4022], ["O", "6c", 0, 0, 0.1428]], "relaxed_in": "r²SCAN", "starting_structure": "a guess, made by putting other elements into another crystal's structure, and relaxing or resizing it with learned potentials"}, "ground_state": {"method": "r²SCAN", "program": "dft", "energy_above_hull_meV_per_atom": 0, "magnetic_order": "none"}, "notes_on_the_results": {"notes": ["The conductivity would be 9% higher without four-phonon scattering, and 1% lower in the relaxation-time approximation.", "Our own correction for the longest sound waves, which phono3py's mesh samples poorly, gives 8% of the conductivity.", "The grains' walls are taken to scatter every phonon. The conductivity in grains includes 0.19 W/(m K) of tunnelling, which was calculated again with the walls' scattering added to the modes' widths. The values by axis within one grain include tunnelling.", "Tunnelling isn't calculated again for the mean values without four-phonon scattering and with one isotope of each element, but is held at 0.20 W/(m K).", "By the fitted force constants, the lowest optical mode at Γ is 58 cm⁻¹, moving the atoms mostly perpendicular to c, with 78% of its kinetic energy on In and 12% on P; and the lowest mode of the waves that double the cell, at q = (0, 0, 3/2), is 28 cm⁻¹, moving the atoms mostly perpendicular to c, with 58% of its kinetic energy on La and 28% on In. Under 40 cm⁻¹ the fit can be off by tens of cm⁻¹, and can hide a weak instability. A mode can be low because its atoms are heavy, so these shares needn't show which atom is held most loosely.", "A separate calculation of its harmonic spectrum, by frozen waves, found no imaginary mode at its own wavevectors."]}, "run_times": {"this_property": ["Drawing of randomly displaced supercells: 1 s on 4 vCPUs (AMD EPYC).", "r²SCAN single point, 64 runs: from 8 s (40 atoms, 8 k-points) to 25 s (40 atoms, 24 k-points) on 16 vCPUs (AMD EPYC), summing to 14 min.", "r²SCAN single point, 48 runs: from 19 s (24 atoms, 16 k-points) to 37 s (32 atoms, 12 k-points) on 4 vCPUs (AMD EPYC), summing to 24 min.", "r²SCAN DFPT permittivity and Born charges with their ground state (8 atoms, 100 k-points, further k-points of its own for the field's response): 24 s on 16 vCPUs (AMD EPYC).", "phono3py and FourPhonon, phonon Boltzmann transport with three-phonon scattering and randomly sampled four-phonon processes, after a fit of force constants to given forces (8 atoms, 1,521 three-phonon q-points): 2.3 min on 16 vCPUs (Intel Xeon).", "Together these used 6.1 vCPU-hours."]}}